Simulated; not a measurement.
{"material": "I23 Bi₁₂SiO₂₀(100) on I4/mmm Sr₄As₂O(001)", "family": "junctions of semiconductors and insulators", "design": {"substrate": "Sr4As2O", "film": "Bi12SiO20", "fit": 1}, "method": "One abrupt interface between two stoichiometric slabs in vacuum, at 0 K, with the film strained to the substrate. Indices are on the axes of each space group's standard setting. Each crystal was relaxed beforehand in r²SCAN+rVV10 in VASP. The learned potential PET-MAD ranked its faces and endings, and with D3 chose the arrangement, and but for magnetic metals and some other magnets set the film's thinning and inner displacements and each slab's far face, which DFT holds as they are. r²SCAN+rVV10 in our DFT code (PAW, 480 eV, dipole correction) relaxed up to 6 Å on each side of the interface, and the same atoms of each slab alone, for up to three pairs of endings. The values are those of the pair with the highest work of separation less the cost of its two cuts, which is the potential's less what the bare slabs gain in DFT. Band edges are those of the unstrained bulk crystals in HSE06, plus any spin–orbit shift, lined up by the atoms' potentials in each slab's middle, and followed to the interface along any field there. The spin–orbit shifts of Bi₁₂SiO₂₀ are HSE06's own, on that build. They're how far the whole zone's edges move, against the mean potential, when the coupling is turned on. The spin–orbit shifts of Sr₄As₂O are from r²SCAN in VASP.", "check_against_measurements": {"summary": "The valence offsets were compared with published measurements on 103 pairs, whatever face was measured, and the conduction offsets on 40, many of them derived from measured gaps. They were 0.91 and 0.93 eV off (root mean square). Half of the valence offsets were within 0.38 eV, but 19 missed by over 1 eV, and the worst by 3.9 eV. Sorted afterwards, those with a face that is said to be made neutral by a partly filled plane, or with a warning of a field, did no better than predicting no change, and those with a gap of over 6 eV were about 1.2 eV off. The work and the dipole are unchecked. About a fifth of the library was added after this comparison: most of its magnets, ordered alloys and semimetals, every crystal of over 24 atoms, and those with Pr, Nd or a noble gas.", "properties": {"valence offset": {"bar": "missed, with a mean error in a change of 0.92 eV, against a bar of 0.35 and 1.76 for predicting no change", "least_change_taken_as_resolved": "0.95 eV"}, "conduction offset": {"bar": "missed, with a mean error in a change of 0.70 eV, against a bar of 0.35 and 1.42 for predicting no change", "least_change_taken_as_resolved": "0.95 eV"}}}, "known_limit": "Our DFT code often warns that a k-mesh, which is shifted off Γ, lacks the crystal's symmetry. For 107 bulk crystals with that warning, the HSE06 gaps were within 0.1 eV of VASP's. Its effect on the slabs is untested.", "warnings": ["Only those faces of Bi₁₂SiO₂₀ that have small cells were tried, so it may have one of lower energy.", "Nothing tests how far the two crystals would react in time, or whether this interface could be grown. Other faces, endings or oxygen contents can give very different values."], "caution": "Some of these results are doubtful; see the notes after them.", "substrate": {"formula": "Sr4As2O", "space_group": "I4/mmm", "lattice_lengths_A": [4.839, 4.839, 16.302], "face": "(001)", "cells_in_the_ending": 1, "outer_planes_before_relaxing": "Sr, As at 0.6 Å, Sr₂O at 2.8 Å", "on_the_relaxed_bare_face": "each element's outermost atom lies at a depth of 0.0 Å for Sr, 0.5 Å for As and 2.6 Å for O", "hse06_gap_eV": 1.75, "r2scan_rvv10_gap_without_spin_orbit_coupling_eV": 1.52, "spin_orbit_coupling_included": true, "bare_ionisation_energy_eV": 3.72, "bare_electron_affinity_eV": 1.97}, "film": {"formula": "Bi12SiO20", "space_group": "I23", "lattice_lengths_A": [10.07, 10.07, 10.07], "face": "(100)", "cells_in_the_ending": 1, "outer_planes_before_relaxing": "O₂, Bi₄O₂ at 0.5 Å, O₄ at 1.2 Å, Bi₄O₂ at 1.8 Å", "on_the_relaxed_bare_face": "each element's outermost atom lies at a depth of 0.0 Å for Bi, 0.3 Å for O and 4.0 Å for Si", "note": "The lattice lengths are the unstrained crystal's, and the bare levels the strained film's.", "hse06_gap_eV": 3.2, "r2scan_rvv10_gap_without_spin_orbit_coupling_eV": 2.82, "spin_orbit_coupling_included": true, "bare_ionisation_energy_eV": 5.62, "bare_electron_affinity_eV": 2.42}, "fit": "1 cell of Bi₁₂SiO₂₀(100) on 4 of Sr₄As₂O(001), with [010] along [010], in 93.7 Å² and 216 atoms; the film is strained by −3.9% and −3.9% in the plane and +2.4% along its normal", "values": {"valence_offset_eV": -2.74, "conduction_offset_eV": -1.29, "work_of_separation_J_per_m2": 1.17, "shortest_distance_across_A": 2.4, "interface_dipole_eV": -0.84, "alignment": "staggered (type II), with the lower conduction edge in Bi₁₂SiO₂₀ and the higher valence edge in Sr₄As₂O"}, "standard_errors": {}, "definitions": {"valence_offset_eV": "The film's valence edge less the substrate's.", "conduction_offset_eV": "The film's conduction edge less the substrate's.", "work_of_separation_J_per_m2": "The energy to part the interface into two relaxed slabs, with the film still strained.", "shortest_distance_across_A": "The shortest distance between an atom of the substrate and one of the film.", "interface_dipole_eV": "How far joining raises the film's levels against the substrate's, from where a common vacuum level puts them."}, "search": ["the learned potential PET-MAD, with D3's dispersion, relaxed 32 placings of 2 pairs of endings, and has a work of separation of 1.24 J/m² for this one", "Sr₄As₂O ends, before relaxing and in one cell of its face, in Sr, As at 0.6 Å, Sr₂O at 2.8 Å", "Bi₁₂SiO₂₀ ends, before relaxing and in one cell of its face, in O₂, Bi₄O₂ at 0.5 Å, O₄ at 1.2 Å, Bi₄O₂ at 1.8 Å", "Bi₁₂SiO₂₀ is chiral, and the search may have laid it in either hand"], "other_endings": ["in the same DFT with Bi₁₂SiO₂₀ ending in O₂, Bi₄SiO₄ at 1.0 Å, O₂ at 1.9 Å, O₂ at 2.3 Å, which ranks 0.12 J/m² behind: valence offset −1.93 eV, conduction offset −0.48 eV, dipole +0.94 eV and work of separation 1.12 J/m², with a bare ionisation energy of 6.59 eV for Bi₁₂SiO₂₀ and O–Sr nearest across (its joined cell's furthest atom, of Sr, moved 1.44 Å; less sure, for a rearranged joined cell and the start of a reaction or of mixing)"], "bonding": "shortest distance across 2.40 Å (O–Sr, the film's atom first); contacts within 1.17 times their covalent radii and 0.7 Å of both atoms' shortest: O–Sr 11.7 per nm² at 2.40–2.73 Å, Bi–As 2.1 per nm² at 2.68–2.69 Å", "structure": {"cell_A": [[9.678, 0.0, 0.0], [0.0, 9.678, 0.0], [0.0, 0.0, 57.6]], "symbols": "Sr As Sr Sr O As Sr Sr As Sr Sr O As Sr Sr As Sr Sr O As Sr Sr As Sr Sr O As Sr Sr As Sr Sr O As Sr Sr As Sr Sr O As Sr Sr As Sr Sr O As Sr Sr As Sr Sr O As Sr Sr As Sr Sr O As Sr Sr As Sr Sr O As Sr Sr As Sr Sr O As Sr Sr As Sr Sr O As Sr O O Bi Bi O O Si O O Bi Bi O O O O Bi Bi Bi Bi O O O O O O O O Bi Bi Bi Bi O O O O Bi Bi O O Si O O Bi Bi O O O O Bi Bi Bi Bi O O O O O O O O Bi Bi Bi Bi O O O O Bi Bi O O Si O O Bi Bi O O O O Bi Bi Bi Bi O O O O O O O O Bi Bi Bi Bi O O O O Bi Bi O O Si O O Bi Bi O O O O Bi Bi Bi Bi O O O O O O O O Bi Bi Bi Bi O O", "substrate_atoms": 84, "positions_from_the_learned_potential_A": [[0.0, 0.01, 6.91], [2.42, 2.41, 7.44], [2.42, 9.68, 9.64], [9.68, 2.42, 9.64], [9.68, 9.68, 9.51], [2.42, 2.42, 11.9], [4.84, 4.84, 12.51], [2.42, 2.42, 15.01], [0.0, 0.0, 15.62], [0.0, 2.42, 17.84], [2.42, 0.0, 17.84], [2.42, 2.42, 17.84], [0.0, 0.0, 20.05], [2.42, 2.42, 20.66], [0.0, 0.0, 23.16], [2.42, 2.42, 23.77], [2.42, 0.05, 26.14], [0.03, 2.43, 26.02], [9.68, 9.66, 25.76], [2.44, 2.47, 28.3], [4.96, 4.6, 28.95], [0.0, 4.85, 6.91], [2.42, 7.25, 7.44], [2.42, 4.84, 9.64], [9.68, 7.26, 9.64], [9.68, 4.84, 9.51], [2.42, 7.26, 11.9], [4.84, 9.68, 12.51], [2.42, 7.26, 15.01], [0.0, 4.84, 15.62], [0.0, 7.26, 17.84], [2.42, 4.84, 17.84], [2.42, 7.26, 17.84], [0.0, 4.84, 20.05], [2.42, 7.26, 20.66], [0.0, 4.84, 23.16], [2.42, 7.26, 23.77], [2.41, 4.82, 26.07], [0.05, 7.25, 26.02], [0.03, 4.85, 25.63], [2.92, 7.35, 28.37], [4.97, 0.87, 29.5], [4.84, 0.01, 6.91], [7.25, 2.41, 7.44], [7.26, 9.68, 9.64], [4.84, 2.42, 9.64], [4.84, 9.68, 9.51], [7.26, 2.42, 11.9], [9.68, 4.84, 12.51], [7.26, 2.42, 15.01], [4.84, 0.0, 15.62], [4.84, 2.42, 17.84], [7.26, 0.0, 17.84], [7.26, 2.42, 17.84], [4.84, 0.0, 20.05], [7.26, 2.42, 20.66], [4.84, 0.0, 23.16], [7.26, 2.42, 23.77], [7.23, 0.02, 25.84], [4.78, 2.41, 25.86], [4.8, 9.66, 25.63], [7.1, 2.41, 27.89], [8.82, 3.72, 29.96], [4.84, 4.85, 6.91], [7.25, 7.25, 7.44], [7.26, 4.84, 9.64], [4.84, 7.26, 9.64], [4.84, 4.84, 9.51], [7.26, 7.26, 11.9], [9.68, 9.68, 12.51], [7.26, 7.26, 15.01], [4.84, 4.84, 15.62], [4.84, 7.26, 17.84], [7.26, 4.84, 17.84], [7.26, 7.26, 17.84], [4.84, 4.84, 20.05], [7.26, 7.26, 20.66], [4.84, 4.84, 23.16], [7.26, 7.26, 23.77], [7.29, 4.8, 25.92], [4.87, 7.27, 25.96], [4.84, 4.85, 25.76], [7.33, 7.16, 28.1], [8.71, 0.2, 29.18], [2.34, 1.36, 50.69], [0.58, 3.48, 50.69], [4.61, 3.84, 49.54], [8.0, 1.02, 49.54], [9.11, 6.24, 49.83], [3.5, 8.29, 49.83], [1.47, 2.43, 49.85], [8.9, 8.9, 49.38], [3.71, 5.64, 49.38], [4.21, 0.49, 49.98], [8.4, 4.36, 49.97], [0.43, 1.62, 48.84], [2.51, 3.23, 48.85], [6.4, 4.87, 48.64], [6.21, 9.67, 48.65], [1.38, 5.57, 48.17], [1.55, 8.96, 48.16], [8.01, 7.39, 48.2], [4.59, 7.15, 48.2], [9.12, 4.31, 47.93], [3.49, 0.55, 47.93], [4.9, 2.85, 47.59], [7.71, 2.02, 47.59], [2.75, 7.35, 47.21], [0.17, 7.18, 47.22], [8.06, 9.07, 46.63], [4.54, 5.46, 46.63], [9.52, 2.59, 46.61], [3.09, 2.27, 46.61], [6.31, 0.56, 46.59], [6.3, 4.31, 46.58], [1.35, 0.15, 46.18], [1.58, 4.71, 46.18], [7.25, 6.31, 45.71], [5.36, 8.23, 45.71], [9.41, 8.92, 44.93], [3.2, 5.61, 44.93], [3.97, 1.15, 44.93], [8.64, 3.71, 44.92], [6.3, 7.27, 44.77], [3.98, 3.72, 44.62], [8.64, 1.14, 44.62], [9.4, 5.62, 44.62], [3.21, 8.92, 44.61], [5.39, 6.32, 43.8], [7.22, 8.21, 43.8], [1.56, 0.1, 43.39], [1.37, 4.75, 43.39], [6.22, 0.69, 42.97], [6.39, 4.18, 42.97], [3.13, 2.57, 42.92], [9.48, 2.29, 42.92], [4.36, 9.19, 42.75], [8.24, 5.35, 42.75], [0.18, 7.41, 42.28], [2.75, 7.13, 42.28], [7.59, 2.56, 42.09], [5.01, 2.3, 42.09], [3.4, 4.35, 41.64], [9.21, 0.51, 41.64], [4.64, 7.42, 41.46], [7.96, 7.11, 41.47], [1.55, 5.51, 41.43], [1.37, 9.03, 41.43], [6.19, 4.96, 41.01], [6.41, 9.58, 41.01], [2.44, 1.54, 40.59], [0.49, 3.32, 40.58], [4.57, 4.09, 39.78], [8.04, 0.77, 39.77], [8.8, 5.99, 39.77], [3.8, 8.55, 39.77], [1.47, 2.43, 39.61], [8.81, 8.56, 39.46], [3.8, 5.98, 39.46], [4.56, 0.78, 39.46], [8.05, 4.08, 39.46], [0.55, 1.49, 38.64], [2.38, 3.38, 38.64], [6.4, 4.94, 38.23], [6.21, 9.59, 38.24], [1.38, 5.52, 37.81], [1.55, 9.02, 37.81], [7.97, 7.41, 37.76], [4.64, 7.12, 37.76], [9.2, 4.35, 37.59], [3.4, 0.51, 37.6], [5.01, 2.57, 37.12], [7.59, 2.29, 37.12], [2.76, 7.4, 36.94], [0.17, 7.14, 36.93], [8.24, 9.19, 36.48], [4.37, 5.35, 36.48], [9.48, 2.59, 36.31], [3.12, 2.27, 36.31], [6.39, 0.67, 36.27], [6.21, 4.19, 36.27], [1.37, 0.1, 35.82], [1.61, 4.72, 35.86], [7.22, 6.36, 35.23], [5.26, 8.19, 35.38], [9.36, 8.82, 34.69], [3.16, 5.66, 34.64], [3.99, 1.21, 34.63], [8.67, 3.74, 34.61], [6.28, 7.38, 34.4], [4.12, 3.9, 33.98], [8.61, 1.06, 34.28], [9.56, 5.55, 34.11], [3.16, 9.06, 34.26], [5.34, 6.55, 33.29], [7.23, 8.41, 33.56], [1.44, 0.23, 33.04], [1.61, 4.73, 33.12], [6.33, 0.74, 32.6], [6.62, 4.21, 32.52], [3.22, 3.28, 32.13], [0.08, 2.22, 32.9], [4.37, 9.29, 32.26], [8.63, 5.27, 32.2], [0.24, 8.14, 30.54], [2.49, 7.4, 31.88], [7.85, 2.55, 31.92], [5.17, 2.52, 31.44], [3.63, 5.07, 31.02], [0.24, 1.43, 30.84], [4.55, 7.26, 31.37], [7.71, 7.13, 30.79], [1.57, 6.18, 30.33], [1.81, 9.59, 30.95], [6.65, 5.03, 30.57], [6.83, 9.53, 30.76]], "relaxed_positions_A": [[0.0, 0.01, 6.91], [2.42, 2.41, 7.44], [2.42, 9.68, 9.64], [9.68, 2.42, 9.64], [9.68, 9.68, 9.51], [2.42, 2.42, 11.9], [4.84, 4.84, 12.51], [2.42, 2.42, 15.01], [0.0, 0.0, 15.62], [0.0, 2.42, 17.84], [2.42, 0.0, 17.84], [2.42, 2.42, 17.84], [0.0, 0.0, 20.05], [2.42, 2.42, 20.66], [0.0, 0.0, 23.16], [2.42, 2.42, 23.77], [2.42, 0.05, 26.11], [0.02, 2.44, 26.0], [9.67, 9.67, 25.8], [2.4, 2.51, 28.34], [4.96, 4.62, 28.9], [0.0, 4.85, 6.91], [2.42, 7.25, 7.44], [2.42, 4.84, 9.64], [9.68, 7.26, 9.64], [9.68, 4.84, 9.51], [2.42, 7.26, 11.9], [4.84, 9.68, 12.51], [2.42, 7.26, 15.01], [0.0, 4.84, 15.62], [0.0, 7.26, 17.84], [2.42, 4.84, 17.84], [2.42, 7.26, 17.84], [0.0, 4.84, 20.05], [2.42, 7.26, 20.66], [0.0, 4.84, 23.16], [2.42, 7.26, 23.77], [2.4, 4.82, 26.05], [0.02, 7.25, 25.96], [0.03, 4.85, 25.63], [3.01, 7.4, 28.46], [4.93, 0.84, 29.47], [4.84, 0.01, 6.91], [7.25, 2.41, 7.44], [7.26, 9.68, 9.64], [4.84, 2.42, 9.64], [4.84, 9.68, 9.51], [7.26, 2.42, 11.9], [9.68, 4.84, 12.51], [7.26, 2.42, 15.01], [4.84, 0.0, 15.62], [4.84, 2.42, 17.84], [7.26, 0.0, 17.84], [7.26, 2.42, 17.84], [4.84, 0.0, 20.05], [7.26, 2.42, 20.66], [4.84, 0.0, 23.16], [7.26, 2.42, 23.77], [7.22, 0.04, 25.82], [4.79, 2.41, 25.83], [4.8, 9.66, 25.65], [7.07, 2.39, 27.91], [8.83, 3.71, 29.92], [4.84, 4.85, 6.91], [7.25, 7.25, 7.44], [7.26, 4.84, 9.64], [4.84, 7.26, 9.64], [4.84, 4.84, 9.51], [7.26, 7.26, 11.9], [9.68, 9.68, 12.51], [7.26, 7.26, 15.01], [4.84, 4.84, 15.62], [4.84, 7.26, 17.84], [7.26, 4.84, 17.84], [7.26, 7.26, 17.84], [4.84, 4.84, 20.05], [7.26, 7.26, 20.66], [4.84, 4.84, 23.16], [7.26, 7.26, 23.77], [7.29, 4.79, 25.9], [4.87, 7.27, 25.92], [4.83, 4.85, 25.82], [7.37, 7.12, 28.11], [8.71, 0.17, 29.12], [2.35, 1.38, 50.63], [0.6, 3.5, 50.64], [4.62, 3.86, 49.49], [8.01, 1.04, 49.49], [9.12, 6.26, 49.78], [3.51, 8.31, 49.78], [1.48, 2.45, 49.8], [8.92, 8.92, 49.32], [3.72, 5.66, 49.32], [4.22, 0.51, 49.92], [8.41, 4.38, 49.92], [0.44, 1.64, 48.79], [2.52, 3.25, 48.79], [6.41, 4.89, 48.59], [6.22, 9.69, 48.59], [1.39, 5.59, 48.11], [1.56, 8.98, 48.11], [8.02, 7.41, 48.15], [4.61, 7.17, 48.14], [9.13, 4.33, 47.88], [3.5, 0.57, 47.88], [4.91, 2.87, 47.54], [7.72, 2.04, 47.54], [2.76, 7.37, 47.16], [0.19, 7.2, 47.16], [8.07, 9.09, 46.58], [4.56, 5.49, 46.58], [9.53, 2.61, 46.56], [3.1, 2.29, 46.56], [6.32, 0.58, 46.53], [6.31, 4.33, 46.53], [1.36, 0.17, 46.13], [1.6, 4.73, 46.13], [7.26, 6.33, 45.66], [5.38, 8.25, 45.65], [9.42, 8.94, 44.88], [3.21, 5.63, 44.88], [3.98, 1.17, 44.87], [8.65, 3.73, 44.87], [6.32, 7.29, 44.71], [3.99, 3.74, 44.56], [8.65, 1.16, 44.56], [9.41, 5.64, 44.56], [3.22, 8.94, 44.56], [5.4, 6.34, 43.74], [7.23, 8.23, 43.74], [1.57, 0.12, 43.34], [1.38, 4.77, 43.34], [6.23, 0.71, 42.91], [6.4, 4.2, 42.91], [3.14, 2.59, 42.86], [9.49, 2.31, 42.86], [4.37, 9.21, 42.7], [8.25, 5.37, 42.7], [0.19, 7.43, 42.22], [2.76, 7.15, 42.22], [7.61, 2.58, 42.04], [5.02, 2.32, 42.04], [3.41, 4.37, 41.59], [9.22, 0.53, 41.59], [4.65, 7.44, 41.41], [7.97, 7.13, 41.41], [1.56, 5.53, 41.37], [1.39, 9.05, 41.37], [6.2, 4.98, 40.96], [6.42, 9.6, 40.96], [2.45, 1.56, 40.53], [0.5, 3.34, 40.53], [4.58, 4.11, 39.72], [8.05, 0.79, 39.72], [8.82, 6.01, 39.72], [3.81, 8.57, 39.71], [1.48, 2.45, 39.56], [8.83, 8.58, 39.4], [3.81, 6.0, 39.41], [4.57, 0.8, 39.41], [8.06, 4.1, 39.4], [0.56, 1.51, 38.59], [2.4, 3.4, 38.59], [6.41, 4.96, 38.18], [6.22, 9.61, 38.18], [1.39, 5.54, 37.76], [1.56, 9.04, 37.76], [7.98, 7.43, 37.71], [4.65, 7.14, 37.71], [9.21, 4.37, 37.54], [3.42, 0.53, 37.54], [5.03, 2.59, 37.07], [7.6, 2.31, 37.07], [2.77, 7.42, 36.88], [0.18, 7.16, 36.88], [8.25, 9.21, 36.43], [4.38, 5.37, 36.43], [9.49, 2.61, 36.25], [3.13, 2.29, 36.26], [6.4, 0.69, 36.22], [6.22, 4.21, 36.22], [1.36, 0.12, 35.79], [1.62, 4.74, 35.83], [7.23, 6.38, 35.28], [5.28, 8.21, 35.4], [9.38, 8.85, 34.63], [3.17, 5.67, 34.57], [4.01, 1.21, 34.61], [8.67, 3.76, 34.58], [6.28, 7.38, 34.42], [4.12, 3.88, 33.99], [8.63, 1.08, 34.24], [9.57, 5.55, 34.05], [3.18, 9.07, 34.21], [5.34, 6.55, 33.33], [7.23, 8.41, 33.57], [1.44, 0.23, 33.03], [1.61, 4.73, 33.08], [6.33, 0.75, 32.56], [6.62, 4.21, 32.47], [3.24, 3.24, 32.11], [0.07, 2.23, 32.84], [4.37, 9.3, 32.24], [8.64, 5.23, 32.16], [0.24, 8.1, 30.57], [2.54, 7.37, 31.93], [7.84, 2.55, 31.89], [5.18, 2.5, 31.44], [3.67, 5.05, 31.05], [0.2, 1.36, 30.83], [4.58, 7.27, 31.34], [7.73, 7.14, 30.77], [1.63, 6.15, 30.4], [1.8, 9.57, 30.93], [6.64, 5.03, 30.55], [6.81, 9.51, 30.73]], "largest_force_eV_per_A": 0.061}, "notes_on_the_results": {"warnings": ["In the slab of Bi₁₂SiO₂₀, the elements' potentials have shifted from the bulk's by amounts that differ by 0.28 eV, and their mean places its edges.", "The joined cell has rearranged, moving an atom of Sr in Sr₄As₂O by 1.8 Å and an atom of O in Bi₁₂SiO₂₀ by 1.5 Å, and another search could end elsewhere.", "The crystals have begun to react or mix, and the values include that. These atoms have lost at least half of their shortest bonds to their own crystal, and are bonded to the other: 2 Sr of Sr₄As₂O (from O to O).", "Alone, the slab of Bi₁₂SiO₂₀ has rearranged, moving an atom of O by 1.7 Å. Its bare levels are that slab's, and the work is measured against it.", "The comparison with measurements had no search of the whole zone, and took every spin–orbit shift from r²SCAN, so it doesn't test how the edges of Bi₁₂SiO₂₀ are found here."]}, "run_times": ["structure search with the learned potential PET-MAD and D3 (216 atoms): 997 s on 16 vCPUs (AMD EPYC).", "r²SCAN+rVV10 potentials and edges of a bulk crystal in our DFT code, 2 runs (7 to 33 atoms): 9 to 11 s each on 16 vCPUs (AMD EPYC, Intel Xeon).", "HSE06 band edges of a bulk crystal in our DFT code (7 atoms): 8 s on 16 vCPUs (AMD EPYC).", "HSE06 band edges of a bulk crystal in our DFT code (33 atoms): 18 s on 60 vCPUs (AMD EPYC).", "r²SCAN+rVV10 relaxation of a slab in our DFT code, 5 runs (84 to 216 atoms): 74 to 1,273 s each on 16 vCPUs (AMD EPYC, Intel Xeon).", "r²SCAN+rVV10 single point of a slab in our DFT code, 5 runs (84 to 216 atoms): 81 to 400 s each on 16 vCPUs (AMD EPYC, Intel Xeon).", "HSE06 band edges of Sr₄As₂O, at listed points and over the zone, in our DFT code (7 atoms): 14 s on 16 vCPUs (AMD EPYC).", "HSE06 band edges of Bi₁₂SiO₂₀, at listed points and over the zone, in our DFT code (33 atoms): 38 s on 16 vCPUs (AMD EPYC).", "HSE06 band edges of Bi₁₂SiO₂₀ over the zone, without and with spin–orbit coupling, each started from r²SCAN, in our DFT code (33 atoms): 369 s on 16 vCPUs (Intel Xeon)."]}